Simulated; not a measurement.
{"series": "Adsorption of fluorinating gases on bare hexagonal La₂O₃(0001)", "what_changes": "the gas", "about": "These values are gathered from the members' own records, and the series may have further members that aren't given here. A pair of members is compared in the methods that have both. The methods disagree on it if two put it in opposite orders, each by more than any stated margin, and it's otherwise too close to tell if one is within that margin. Signs are counted likewise. A percentage is null where the mean size is within the margin. Agreement between methods doesn't show that they're right.", "quantities": [{"quantity": "adsorption energy, in eV", "methods_and_checks": ["Plane-wave PAW DFT, with one adsorbate in a periodic slab's cell. A learned potential proposed the poses, r²SCAN+rVV10 relaxed the best, and the other functionals took its lowest structure, which they relaxed again on metals and left as it was elsewhere, so another form may be lower in them. Each value is for the lowest structure found in which the adsorbate stays whole, counted from the clean slab and the free adsorbate, and is negative for binding. A member that reacted in every start, or in effect in its lowest structure, is missing. Reactions weren't searched for and no barrier was calculated, so a member with no remark on a lower product may be only metastable too. Members can also differ in their cell, as each one's coverage shows, and unlike surfaces in their slab's thickness and in how fully they're ended."], "members": [{"member": "NF3", "note": "0.8 per nm²; N bonded to the surface's La at 2.92 Å; the search also met a lower product of a reaction, at -6.75 eV in r²SCAN+rVV10; its class is unchecked against measurements", "r²SCAN+rVV10": -0.33, "rev-vdW-DF2": -0.24, "RPBE-D3": -0.15, "HSE06-D3": -0.3, "ωB97M-V": -0.33}, {"member": "SF6", "note": "0.8 per nm²; F bonded to the surface's La at 2.94 Å; the search also met a lower product of a reaction, at -1.48 eV in r²SCAN+rVV10; its class is unchecked against measurements", "r²SCAN+rVV10": -0.31, "rev-vdW-DF2": -0.21, "RPBE-D3": -0.2, "HSE06-D3": -0.34, "ωB97M-V": -0.3}, {"member": "ClF3", "note": "0.8 per nm²; F bonded to the surface's La at 2.52 Å; the search also met a lower product of a reaction, at -4.46 eV in r²SCAN+rVV10; its class is unchecked against measurements", "r²SCAN+rVV10": -1.98, "rev-vdW-DF2": -1.89, "RPBE-D3": -1.56, "HSE06-D3": -1.75, "ωB97M-V": -1.43}, {"member": "XeF2", "note": "0.8 per nm²; F bonded to the surface's La at 2.63 Å; the search also met a lower product of a reaction, at -4.43 eV in r²SCAN+rVV10; its class is unchecked against measurements", "r²SCAN+rVV10": -0.57, "rev-vdW-DF2": -0.46, "RPBE-D3": -0.37, "HSE06-D3": -0.59, "ωB97M-V": -0.57}], "agreement": {"margin": 0.05, "all methods": {"on_each_member's_sign": {"agree": 4, "disagree": 0}, "on_each_pair's_order": {"agree": 5, "disagree": 0, "too_close_to_tell": 1}}, "rev-vdW-DF2 against r²SCAN+rVV10": {"on_each_member's_sign": {"agree": 4, "disagree": 0}, "on_each_pair's_order": {"agree": 5, "disagree": 0, "too_close_to_tell": 1}, "mean_difference": 0.0975, "mean_absolute_difference_as_percent_of_the_mean_size": 12.2, "mean_absolute_difference_in_changes_between_members_as_percent_of_their_mean_size": 1.3}, "RPBE-D3 against r²SCAN+rVV10": {"on_each_member's_sign": {"agree": 4, "disagree": 0}, "on_each_pair's_order": {"agree": 5, "disagree": 0, "too_close_to_tell": 1}, "mean_difference": 0.227, "mean_absolute_difference_as_percent_of_the_mean_size": 28.5, "mean_absolute_difference_in_changes_between_members_as_percent_of_their_mean_size": 18.1}, "HSE06-D3 against r²SCAN+rVV10": {"on_each_member's_sign": {"agree": 4, "disagree": 0}, "on_each_pair's_order": {"agree": 5, "disagree": 0, "too_close_to_tell": 1}, "mean_difference": 0.0525, "mean_absolute_difference_as_percent_of_the_mean_size": 9.7, "mean_absolute_difference_in_changes_between_members_as_percent_of_their_mean_size": 15.8}, "ωB97M-V against r²SCAN+rVV10": {"on_each_member's_sign": {"agree": 4, "disagree": 0}, "on_each_pair's_order": {"agree": 5, "disagree": 0, "too_close_to_tell": 1}, "mean_difference": 0.14, "mean_absolute_difference_as_percent_of_the_mean_size": 17.6, "mean_absolute_difference_in_changes_between_members_as_percent_of_their_mean_size": 31.6}}}]}